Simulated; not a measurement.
{"material": "amorphous Sb₂₀Se₈₀", "family": "chalcogenide glasses", "design": {"Ge": 0, "As": 0, "Sb": 20, "Si": 0, "Ga": 0, "chalcogens": {"Se": 100}}, "nominal_atomic_percent": {"Sb": 20, "Se": 80.0}, "method": "One small cell of this glass. Two learned potentials were used, both NEPs fitted to r²SCAN-D3. The second is the first, fitted further with 1,739 structures of Sb with S, Se or Te. The second quenched this cell from the melt, at the density of its own larger glasses. The first's quench, which is also among the runs, only gave the glass's own record its density. r²SCAN-D3 in the DFT code relaxed the atoms without spin, with the volume held, and HSE06 was run on the result. A gap lies between a cell's highest filled and lowest empty levels at Γ. The gap without tail states leaves about four orbitals per hundred atoms out of each band. The formation energy is from the elements' crystals, with no correction. The quench is many orders of magnitude faster than any real melt's, and the glass has no hydrogen or pores, so a deposited film may be denser or lighter. This composition may crystallise or unmix when it is really melted. The potentials' structures are approximate, which can leave the gaps a little too narrow, and the second's haven't been compared with measurements. No glass with Sb and without Ge was compared with measurements.", "check_against_measurements": "None of these values has been checked against measurements.", "atoms_in_the_cell": {"Sb": 16, "Se": 64}, "shows_crystalline_order": false, "formation_energy_ev_per_atom": -0.032, "r2scan_gap_ev": null, "r2scan_gap_without_tail_states_ev": 1.549, "hse06_gap_ev": null, "hse06_gap_without_tail_states_ev": 2.057, "relaxation": {"converged": true, "largest_force_left_ev_per_angstrom": 0.029}, "structure_from_the_learned_potential": {"cubic_cell_side_angstrom": 13.615, "positions_angstrom": {"Sb": [[1.57, 11.336, 10.508], [0.877, 6.657, 12.46], [7.696, 5.782, 2.649], [3.536, 0.437, 3.172], [6.854, 1.79, 8.221], [3.666, 1.071, 12.112], [1.764, 5.028, 8.74], [11.557, 5.618, 3.592], [12.712, 1.758, 3.715], [10.713, 3.057, 11.971], [12.691, 6.879, 7.238], [0.274, 8.698, 1.796], [8.488, 7.35, 8.449], [0.42, 12.629, 0.875], [7.695, 1.934, 4.652], [10.451, 0.571, 6.733]], "Se": [[9.091, 2.8, 7.246], [13.348, 10.43, 12.18], [8.337, 10.655, 6.508], [0.898, 13.392, 3.462], [6.973, 9.538, 3.275], [12.133, 5.49, 0.323], [6.957, 12.512, 11.482], [1.159, 5.69, 6.28], [6.611, 0.718, 2.456], [13.427, 12.001, 8.666], [9.582, 4.012, 2.922], [10.722, 5.645, 6.081], [6.928, 7.473, 13.124], [9.728, 0.344, 4.24], [8.398, 12.667, 9.609], [12.717, 1.769, 6.297], [0.945, 3.676, 3.745], [0.753, 3.04, 0.065], [11.761, 7.713, 10.458], [2.246, 2.438, 8.408], [11.391, 10.0, 10.937], [4.898, 13.005, 10.454], [1.941, 10.517, 1.04], [10.509, 13.004, 10.62], [9.533, 0.027, 0.496], [3.589, 13.195, 0.66], [8.165, 2.486, 12.075], [11.467, 1.355, 0.246], [2.945, 7.944, 11.224], [3.09, 12.616, 6.96], [1.089, 11.345, 6.829], [4.452, 11.13, 5.752], [9.008, 10.193, 4.294], [4.739, 7.104, 7.337], [5.59, 4.204, 3.063], [11.991, 11.532, 2.246], [2.023, 6.913, 1.138], [10.352, 7.781, 2.626], [6.625, 0.142, 6.236], [5.218, 4.663, 11.228], [10.553, 7.221, 0.318], [1.292, 0.32, 11.441], [11.359, 1.468, 9.962], [9.674, 6.679, 10.701], [7.44, 4.219, 10.617], [5.546, 9.359, 13.513], [3.544, 2.619, 6.484], [12.575, 8.883, 5.221], [3.921, 11.466, 3.5], [1.074, 8.814, 4.3], [5.212, 9.228, 8.231], [6.97, 10.674, 1.198], [2.274, 3.224, 1.878], [6.02, 2.688, 1.317], [5.506, 3.764, 7.077], [9.904, 9.47, 7.816], [1.703, 8.695, 9.426], [12.892, 4.855, 9.256], [6.791, 8.736, 9.887], [7.554, 6.418, 5.198], [5.315, 5.774, 13.316], [10.409, 11.467, 0.527], [5.403, 7.365, 5.08], [1.961, 4.28, 12.085]]}}, "structure_relaxed_by_dft": {"cubic_cell_side_angstrom": 13.615, "positions_angstrom": {"Sb": [[1.849, 11.336, 10.501], [0.453, 6.704, 12.328], [7.814, 6.041, 3.266], [4.199, 13.552, 2.203], [7.186, 1.852, 8.595], [4.186, 0.917, 11.921], [2.086, 4.354, 8.859], [11.716, 5.725, 3.902], [12.648, 1.914, 3.568], [9.506, 3.533, 13.277], [13.542, 6.433, 7.074], [0.505, 9.06, 1.795], [7.788, 7.552, 9.058], [13.091, 12.727, 0.914], [7.895, 2.161, 5.113], [10.907, 0.929, 6.884]], "Se": [[9.329, 3.026, 7.357], [13.364, 10.447, 11.902], [8.34, 10.945, 6.749], [13.409, 13.058, 3.474], [7.16, 9.304, 3.63], [11.9, 5.172, 0.409], [7.256, 12.173, 10.518], [1.942, 5.054, 6.273], [6.65, 0.861, 2.785], [0.451, 12.292, 8.52], [9.633, 4.162, 3.42], [11.002, 6.336, 6.321], [6.782, 6.897, 0.005], [9.882, 0.512, 4.536], [9.202, 13.211, 9.581], [12.965, 2.276, 6.1], [1.43, 3.048, 3.16], [0.17, 2.893, 13.137], [11.57, 7.784, 9.968], [2.542, 1.766, 8.313], [11.572, 10.122, 10.39], [5.25, 13.25, 9.839], [1.601, 11.178, 0.75], [10.775, 0.724, 10.995], [8.69, 13.362, 0.482], [5.017, 12.68, 13.528], [7.417, 2.109, 12.197], [10.28, 1.409, 1.004], [2.178, 7.402, 10.289], [3.18, 12.703, 6.143], [1.25, 11.32, 6.563], [4.776, 11.262, 5.272], [9.11, 10.017, 4.712], [4.307, 7.486, 7.513], [5.591, 4.449, 3.382], [11.193, 10.905, 1.175], [2.072, 7.346, 0.656], [10.55, 7.79, 2.807], [6.716, 0.332, 6.576], [5.116, 4.888, 10.975], [10.473, 7.05, 0.526], [1.729, 0.125, 11.51], [10.72, 3.062, 10.95], [9.553, 6.944, 10.912], [7.321, 4.114, 10.88], [5.777, 9.114, 0.366], [3.901, 2.596, 6.578], [13.306, 8.327, 5.112], [4.191, 11.085, 2.989], [1.7, 9.132, 4.116], [4.97, 9.537, 8.498], [7.616, 10.04, 1.343], [1.619, 1.929, 1.116], [6.104, 2.928, 1.671], [5.56, 3.811, 7.69], [9.388, 9.439, 8.19], [0.833, 8.374, 8.662], [13.144, 4.734, 9.064], [6.04, 8.889, 10.495], [7.676, 6.246, 5.898], [5.025, 5.432, 13.306], [9.938, 11.703, 12.97], [5.549, 7.344, 5.562], [1.676, 4.365, 12.066]]}}, "notes_on_the_results": {"why_null": "Values of r2scan_gap_ev and hse06_gap_ev that aren't known to be sound are left out."}, "run_times": ["the first learned potential's quench at 0.5 K/ps in LAMMPS, 4 melts to a run, 4 runs (400 atoms): 4,648 to 4,683 s each on 4 vCPUs (Intel Xeon).", "the second learned potential's quench at 0.5 K/ps in LAMMPS, 16 melts to a run: 5,856 s on 16 vCPUs (AMD EPYC).", "the second learned potential's quench of small cells in LAMMPS, 6 cells to a run: 98 s on 8 vCPUs (Intel Xeon).", "r²SCAN-D3 relaxation of the atoms in the DFT code, 6 cells to a run: 756 s on 16 vCPUs (Intel Xeon).", "HSE06 single point, 6 cells to a run: 232 s on 16 vCPUs (AMD EPYC).", "r²SCAN-D3 single point, 6 cells to a run: 85 s on 16 vCPUs (AMD EPYC)."]}